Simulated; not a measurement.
{"title": "Ordered monolayers of R–SiMe₂(NMe₂) (R = pentafluorophenyl) on α-quartz SiO₂(0001) with 9.7 geminal silanols per nm²", "method": "Plane-wave PAW DFT in VASP 6.6.1, at 0 K with no vibrations. rev-vdW-DF2 relaxed the structures, and r²SCAN+rVV10, optB88-vdW and BEEF-vdW are single points on those. The three vdW-DFs use VASP's recommended PAW datasets at 500 eV, and r²SCAN+rVV10 harder ones at 600 eV. The single points have real-space projectors, a dipole correction and on a metal a finer mesh of k-points than the relaxations. Smearing is Gaussian, of 0.15 eV on a metal and otherwise 0.03, and energies are extrapolated to none. At each density, rigid molecules with extended chains were packed from random starts, the learned potential PET-MAD-S with D3 relaxed and varied the best of those, and DFT relaxed the lowest few. The free molecule is the lowest of up to four conformers, with its chain extended.", "known_errors": "This kind of calculation missed our marks against measured monolayers, each of which was compared at its measured density, or else at the one with the lowest energy per molecule. For 33 layers the change of work function was off by 0.5 to 0.6 eV (69 to 87%, by the functional), mostly too negative, which is about as poor as guessing one value. Only 8 of those were measured from a clean face, and there rev-vdW-DF2 was off by 0.4 eV (56%). The tilts of 22 were off by 23° (109%), mostly too large. The thicknesses of 13 were off by 18%, and the densities of 18 by 19%, both mostly too small. The energies are unchecked. A second, harder search of 55 random layers found a packing over 0.1 eV lower for 3 of them, by up to 0.3 eV (16%). It moved their changes of work function, which depend strongly on the packing, by about 0.14 eV (12%) on average, and by up to 1.6 eV. Finer k-points moved 16 layers' energies by at most 0.02 eV (0.3% on average). The layer is a perfect crystal with at most three molecules in its cell, on a flat face. So small a cell can space the heads unevenly, which overstates a layer's crowding. A real layer has disordered chains, domains and pinholes, and may rebuild the face, as thiolates do on Cu, Ag and Au by binding adatoms. The search started from the stated form of the head, with acidic protons free to move, so another form may be lower. No barrier to forming the layer, or to its falling apart, was calculated. The energies leave out the entropy that a gas loses on binding, and any solvent, so they don't by themselves say which density forms. ", "face": {"name": "α-quartz SiO₂(0001) with 9.7 geminal silanols per nm²", "made": "The slab was cut from the bulk crystal, with five planes of Si. Its lowest layers are held at the bulk's places, and their cut bonds are capped with OH. Its top was annealed with the learned potential PET-MAD-S 1.6, and r²SCAN+rVV10 then chose among several forms. It keeps the lattice constants of r²SCAN+rVV10, and was relaxed again in each layer's own cell."}, "molecule": {"formula": "C₁₀H₁₂F₅NSi", "smiles": "CN(C)[Si](C)(C)c1c(F)c(F)c(F)c(F)c1F", "R": "pentafluorophenyl"}, "equation": "O–H* + R–SiMe₂(NMe₂) → O–SiMe₂R* + HNMe₂", "notation": "* marks what is on the face, and a negative energy is downhill from the clean face and the gas. A tilt is from the face's normal, and the thickness runs from the clean face's highest atom to each molecule's highest, both other than H, and is averaged over the cell's molecules. The change of work function is that of the vacuum level over the face, against that under the slab. It leaves out band bending.", "layers": [{"molecules_per_nm²": 3.25, "area_per_molecule_Å²": 30.8, "molecules_in_the_cell": 2, "k_points": "2×2", "energy_of_the_equation_per_molecule_eV": {"rev-vdW-DF2": -0.15, "r²SCAN+rVV10": -0.36, "optB88-vdW": -0.47, "BEEF-vdW": 0.14}, "energy_per_area_in_rev-vdW-DF2_eV_per_nm²": -0.5, "change_of_work_function_eV": {"rev-vdW-DF2": 0.08, "r²SCAN+rVV10": 0.05, "optB88-vdW": 0.09, "BEEF-vdW": 0.12}, "tilt_of_each_tail_degrees": [15, 39], "thickness_Å": 7.2, "each_molecule's_bonds_to_the_face_Å": ["Si–O 1.68", "Si–O 1.69"], "packings_relaxed_with_the_potential": 80, "DFT's_other_packings_above_it_eV_per_molecule": [0.05, 0.12], "notes_on_the_results": {"doubts": ["One of the face's O has moved by 1.0 Å under the layer, and the values include that change of the face."]}}, {"molecules_per_nm²": 2.44, "area_per_molecule_Å²": 41.0, "molecules_in_the_cell": 2, "k_points": "2×2", "energy_of_the_equation_per_molecule_eV": {"rev-vdW-DF2": -0.56, "r²SCAN+rVV10": -0.74, "optB88-vdW": -0.87, "BEEF-vdW": -0.42}, "energy_per_area_in_rev-vdW-DF2_eV_per_nm²": -1.4, "change_of_work_function_eV": {"rev-vdW-DF2": -0.1, "r²SCAN+rVV10": -0.11, "optB88-vdW": -0.09, "BEEF-vdW": -0.08}, "tilt_of_each_tail_degrees": [46, 41], "thickness_Å": 6.5, "each_molecule's_bonds_to_the_face_Å": ["Si–O 1.69", "Si–O 1.68"], "packings_relaxed_with_the_potential": 80, "DFT's_other_packings_above_it_eV_per_molecule": [0.03, 0.05]}, {"molecules_per_nm²": 1.95, "area_per_molecule_Å²": 51.3, "molecules_in_the_cell": 2, "k_points": "2×2", "energy_of_the_equation_per_molecule_eV": {"rev-vdW-DF2": -0.78, "r²SCAN+rVV10": -0.96, "optB88-vdW": -1.1, "BEEF-vdW": -0.8}, "energy_per_area_in_rev-vdW-DF2_eV_per_nm²": -1.5, "change_of_work_function_eV": {"rev-vdW-DF2": -0.16, "r²SCAN+rVV10": -0.17, "optB88-vdW": -0.15, "BEEF-vdW": -0.14}, "tilt_of_each_tail_degrees": [53, 48], "thickness_Å": 6.3, "each_molecule's_bonds_to_the_face_Å": ["Si–O 1.68", "Si–O 1.68"], "packings_relaxed_with_the_potential": 80, "DFT's_other_packings_above_it_eV_per_molecule": [0.01, 0.05]}], "between_the_densities": {"molecules_per_nm²_with_the_lowest_energy_per_molecule": {"rev-vdW-DF2": 1.95, "r²SCAN+rVV10": 1.95, "optB88-vdW": 1.95, "BEEF-vdW": 1.95}, "one_density_is_within_0.05_eV_of_the_lowest_in_every_method": true, "energy_of_each_added_molecule_eV": {"from 1.95 to 2.44 per nm²": {"rev-vdW-DF2": 0.4, "r²SCAN+rVV10": 0.1, "optB88-vdW": 0.0, "BEEF-vdW": 1.1}, "from 2.44 to 3.25 per nm²": {"rev-vdW-DF2": 1.1, "r²SCAN+rVV10": 0.8, "optB88-vdW": 0.7, "BEEF-vdW": 1.8}}, "note": "An added molecule's energy is a small difference between two layers, which magnifies their errors several times."}, "structure_of_one_layer": {"molecules_per_nm²": 1.95, "cell_Å": [[6.439, -11.153, 0.0], [8.279, 1.593, 0.0], [0.0, 0.0, 36.0]], "atoms_Å": ["Si 9.63 -5.40 2.10 held", "O 10.60 -4.27 2.70 held", "O 5.57 -9.62 3.29 held", "Si 12.58 -8.82 3.89 held", "O 12.14 -5.48 4.49", "O 11.87 -8.00 5.11", "Si 11.82 -6.49 5.72", "O 10.37 -6.23 6.42", "O 4.67 -7.86 6.87", "Si 9.65 -5.36 7.60", "O 10.68 -4.24 8.19", "O 5.62 -9.38 8.84", "Si 12.74 -8.78 9.39", "O 10.42 -6.34 1.00 held", "H 10.12 -7.26 1.01 held", "O 8.46 -4.51 1.44 held", "H 7.55 -4.77 1.19 held", "O 12.04 -8.10 10.71", "O 4.14 -6.83 10.13", "H 12.00 -6.12 10.28", "Si 8.71 -0.62 2.10 held", "O 1.40 -1.08 2.70 held", "O 4.65 -4.84 3.29 held", "Si 3.38 -5.63 3.89 held", "O 2.95 -2.29 4.48", "O 10.97 -3.23 5.11", "Si 2.63 -3.32 5.70", "O 9.43 -1.53 6.33", "O 3.73 -3.10 6.88", "Si 8.78 -0.62 7.52", "O 1.62 -1.16 8.04", "O 4.68 -4.69 8.80", "Si 3.43 -5.53 9.42", "O 9.50 -1.56 1.00 held", "H 9.20 -2.48 1.01 held", "O 7.54 0.27 1.44 held", "H 6.63 0.01 1.19 held", "O 10.97 -2.99 10.54", "O 3.38 -2.00 10.03", "H 3.02 -2.91 10.20", "Si 5.03 -3.81 2.10 held", "O 6.00 -2.67 2.70 held", "O 9.25 -6.43 3.29 held", "Si 7.98 -7.23 3.89 held", "O 7.56 -3.87 4.51", "O 7.30 -6.41 5.12", "Si 7.25 -4.90 5.73", "O 5.75 -4.70 6.33", "O 8.34 -4.67 6.92", "Si 5.06 -3.80 7.49", "O 6.11 -2.67 7.98", "O 9.24 -6.27 8.88", "Si 7.95 -7.17 9.32", "O 5.82 -4.74 1.00 held", "H 5.52 -5.67 1.01 held", "O 3.86 -2.91 1.44 held", "H 2.95 -3.18 1.19 held", "O 7.05 -6.29 10.40", "H 6.09 -6.52 10.41", "O 7.70 -3.71 9.98", "H 7.25 -4.58 10.17", "Si 10.55 -10.18 2.10 held", "O 11.52 -9.05 2.70 held", "O 8.33 -1.65 3.29 held", "Si 7.06 -2.45 3.89 held", "O 6.63 0.91 4.51", "O 6.36 -1.61 5.11", "Si 6.34 -0.11 5.74", "O 4.90 0.16 6.46", "O 7.48 0.12 6.88", "Si 10.61 -10.07 7.59", "O 11.65 -8.95 8.18", "O 8.35 -1.52 8.81", "Si 7.07 -2.41 9.28", "O 4.90 0.03 1.00 held", "H 4.60 -0.89 1.01 held", "O 9.38 -9.29 1.44 held", "H 8.47 -9.55 1.19 held", "O 6.18 -1.44 10.31", "H 5.20 -1.62 10.28", "O 7.11 1.02 9.82", "H 6.67 0.15 10.05", "Si 5.95 -8.59 2.10 held", "O 6.92 -7.45 2.70 held", "O 3.73 -0.06 3.29 held", "Si 2.46 -0.85 3.89 held", "O 8.48 -8.66 4.48", "O 1.80 -0.03 5.13", "Si 8.19 -9.67 5.72", "O 6.71 -9.47 6.37", "O 9.31 -9.40 6.88", "Si 6.01 -8.52 7.50", "O 7.03 -7.37 7.98", "O 3.72 0.21 8.88", "Si 2.52 -0.78 9.34", "O 6.74 -9.52 1.00 held", "H 6.44 -10.45 1.01 held", "O 4.78 -7.69 1.44 held", "H 12.15 -6.37 1.19 held", "O 1.52 -0.03 10.42", "H 0.56 -0.25 10.29", "O 8.59 -8.52 9.93", "H 8.12 -9.35 10.20", "Si 11.86 -8.55 12.33", "C 10.08 -8.89 12.70", "C 12.92 -10.01 12.82", "C 12.57 -7.10 13.35", "C 13.88 -6.66 13.10", "F 14.56 -7.18 12.03", "C 14.55 -5.76 13.91", "F 15.81 -5.36 13.64", "C 13.91 -5.27 15.04", "F 14.56 -4.43 15.87", "C 12.60 -5.66 15.33", "F 11.98 -5.17 16.42", "C 11.96 -6.56 14.48", "F 10.70 -6.92 14.82", "H 9.75 -9.76 12.10", "H 9.42 -8.05 12.45", "H 9.96 -9.13 13.77", "H 12.60 -10.95 12.34", "H 13.99 -9.86 12.61", "H 12.81 -10.14 13.91", "Si 10.34 -3.05 12.10", "C 9.18 -1.60 12.29", "C 9.70 -4.75 12.48", "C 11.76 -2.65 13.31", "C 13.09 -2.41 12.98", "F 13.53 -2.62 11.71", "C 14.04 -1.95 13.90", "F 15.32 -1.76 13.53", "C 13.65 -1.71 15.21", "F 14.56 -1.28 16.11", "C 12.34 -1.96 15.60", "F 11.97 -1.76 16.88", "C 11.43 -2.43 14.65", "F 10.16 -2.67 15.08", "H 9.68 -0.67 11.96", "H 8.90 -1.49 13.35", "H 8.25 -1.73 11.72", "H 8.80 -4.98 11.88", "H 10.47 -5.50 12.26", "H 9.43 -4.84 13.54"]}, "run_times": ["rev-vdW-DF2 relaxation of a molecule in VASP, with the learned potential PET-MAD-S choosing the steps, 2 runs (29 atoms): 878 to 1,075 s each on 32 vCPUs (AMD EPYC).", "single points of a molecule in VASP, in rev-vdW-DF2, optB88-vdW, BEEF-vdW (29 atoms): 715 s on 32 vCPUs (Intel Xeon).", "single points of a molecule in VASP, in r²SCAN+rVV10 (29 atoms): 631 s on 32 vCPUs (AMD EPYC).", "rev-vdW-DF2 relaxation of a molecule in VASP, with the learned potential PET-MAD-S choosing the steps (10 atoms): 458 s on 8 vCPUs (AMD EPYC).", "single points of a molecule in VASP, in rev-vdW-DF2, optB88-vdW, BEEF-vdW (10 atoms): 708 s on 8 vCPUs (AMD EPYC).", "single points of a molecule in VASP, in r²SCAN+rVV10 (10 atoms): 599 s on 8 vCPUs (AMD EPYC).", "search over packings with the learned potential PET-MAD-S and D3, 3 runs (101 to 143 atoms): 342 to 1,121 s each on 32 vCPUs (AMD EPYC, Intel Xeon).", "rev-vdW-DF2 relaxation in VASP, with the learned potential PET-MAD-S choosing the steps, 16 runs (63 to 143 atoms): 442 to 2,617 s each on 32 vCPUs (AMD EPYC, Intel Xeon).", "single points in VASP, in rev-vdW-DF2, optB88-vdW, BEEF-vdW, 6 runs (63 to 143 atoms): 444 to 1,253 s each on 32 vCPUs (AMD EPYC, Intel Xeon).", "single points in VASP, in r²SCAN+rVV10, 6 runs (63 to 143 atoms): 414 to 1,515 s each on 32 vCPUs (AMD EPYC, Intel Xeon).", "single points in VASP, in rev-vdW-DF2, with spin, 3 runs (101 to 143 atoms): 376 to 760 s each on 32 vCPUs (AMD EPYC, Intel Xeon)."]}